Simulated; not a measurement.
{"formula": "Pm2TeS2", "space_group": "P-3m1", "property": "effective masses", "method": {"name": "r²SCAN+rVV10 without spin–orbit coupling or phonons, as the bare bands' conductivity masses, averaged over each edge's carriers at 300 K", "program": "Our DFT code and BoltzTraP2 26.3.1", "known_error": "We have no test with 4f electrons in the core, and in our tests against HSE06 with spin–orbit coupling, r²SCAN's mean masses were 8% off for the electrons of 12 semiconductors and 13% off for the holes of nine, which were mostly too light."}, "notes": ["A carrier's mass is the harmonic mean over directions.", "The distance to the next band is the least at one k-point, among the states within 0.1 eV of the edge.", "Spin–orbit coupling on its heavy atoms can change the masses markedly.", "Real 4f levels, which are left out, can lie within the gap, and then take the place of a band edge.", "The remaining notes are on the crystal's structure and ground state.", "Pm is calculated as trivalent, with its 4f electrons held in the core, so their moment and levels are left out. Its PAW file is pslibrary's, regenerated with an added f projector that was set by agreement with VASP.", "The gap in r²SCAN+rVV10 is typically 20 to 30% too narrow, by our tests.", "The ground state's values with spin–orbit coupling are our DFT code's without it, plus the changes that VASP finds in r²SCAN, since our DFT code can't add it with our PAW files that hold 4f electrons in the core."], "values": {"electron_mass_mₑ": 0.57, "electron_masses_by_direction_mₑ": {"in the ab plane": 0.49, "along c": 0.82}, "electron_density_of_states_mass_mₑ": 0.9, "effective_density_of_conduction_states_at_300_K_per_cm3": 2.1e+19, "conduction_bottom_at": "K", "distance_to_the_next_conduction_band_eV": 1.28, "hole_mass_mₑ": 0.55, "hole_masses_by_direction_mₑ": {"in the ab plane": 0.63, "along c": 0.44}, "hole_density_of_states_mass_mₑ": 0.51, "effective_density_of_valence_states_at_300_K_per_cm3": 9.1e+18, "valence_top_at": "Γ", "distance_to_the_next_valence_band_eV": 0.26}, "structure": {"cell": {"a": 4.592, "c": 7.71}, "sites": [["Pm", "2d", "1/3", "2/3", 0.2665], ["Te", "1a", 0, 0, 0], ["S", "2d", "1/3", "2/3", 0.6351]], "relaxed_in": "r²SCAN+rVV10", "starting_structure": "a guess, made by putting other elements into another crystal's structure, and relaxing or resizing it with learned potentials"}, "ground_state": {"method": "r²SCAN+rVV10", "program": "our DFT code", "energy_above_hull_meV_per_atom": 4, "magnetic_order_without_4f_moments": "none"}, "run_times": {"this_property": ["Our DFT code, r²SCAN+rVV10 single point with band energies, 3 runs (5 atoms, 75 k-points): from 11 s (bands at 190 k-points) to 13 s (bands at 54 k-points) on 4 vCPUs (Intel Xeon), summing to 35 s.", "Our DFT code, r²SCAN+rVV10 single point with band energies, 3 runs (5 atoms, 75 k-points): from 7 s (bands at 320 k-points) to 9 s (bands at 251 k-points) on 16 vCPUs (Intel Xeon), summing to 24 s.", "BoltzTraP2, band interpolation and Boltzmann transport (5 atoms, 5 bands, 484 irreducible k-points): 24 s on 4 vCPUs (AMD EPYC).", "Together these used 10 vCPU-minutes."]}}